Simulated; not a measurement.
{"property": "how strain changes a point defect's energies", "host": "α-Al2O3", "formula": "Al2O3", "defect": "F on a site of O paired with Y on a site of Al", "symbol": "F_O–Y_Al", "method": "Plane-wave PAW DFT, in a supercell of 190 sites with one k-point away from Γ, Gaussian smearing of 0.01 eV and no symmetry, at 0 K and without vibrations, dispersion or spin–orbit coupling. Each charge starts from its own lowest site, structure and spin, which a search of many sites, rebonded shapes and random moves had found in r²SCAN and HSE06, without strain and with an older build. HSE06 relaxed the atoms to 0.005 eV/Å without strain, and to 0.01 at each strain of the series. DD-r²SCAN and r²SCAN each moved the atoms again, without strain. Each method has its own lattice and elastic constants, and its cutoff's middle is 510 eV in HSE06, 570 eV in DD-r²SCAN and 570 eV in r²SCAN. DD-r²SCAN is a dielectric-dependent global hybrid on r²SCAN, whose 32.2% of exact exchange is the inverse of r²SCAN's optical permittivity. G₀W₀ gives only the slope of the host's gap, on r²SCAN's orbitals and lattice and among 4×4×4 k-points. Each relaxed cell was searched for lower electronic states. A strained one starts from the unstrained structure and magnetic order, so another form may come lower under strain. Dipoles come from the stress less the perfect supercell's, averaged over the defect's own symmetry. Charged formation energies have Kumagai and Oba's correction, with r²SCAN's static permittivity and its slope in the strain. Their dipoles take the band edge's own slope, in place of the program's estimated offset.", "known_error": "Against measurements, and as a share of their mean size, HSE06 missed the volumes of 12 dopants in Si, Ge, GaAs and diamond by 20% on average, the pressure shifts of 16 levels in Si, Ge, GaAs and InP by 19%, and the traceless dipoles of 6 defects in Si and diamond by 26%, with every clear sign right. Most of those levels' shifts are largely the band's own. No other host was checked, and so no oxide or nitride.", "definitions": "Strain and stress are positive in tension. The conventional cell's a lies along x and its b in the plane of x and y, and tensors are listed as xx, yy, zz, yz, xz and xy. The elastic dipole is minus the formation energy's slope in the strain, with the atoms' chemical potentials fixed. The relaxation volume is that energy's slope in the pressure, where 1 Å³ is 6.24 meV/GPa. It's the crystal's change of volume at a fixed number of sites. An atom's listed neighbours are only its nearest, and may leave out bonds that are over about a tenth longer. A charged defect's values depend on where its electrons go, and have the Fermi level tied to the valence band's top unless they name the conduction band. Where a strain splits either edge, dipoles and slopes take its mean, while the series takes the highest valence state and the lowest conduction one. Under biaxial strain the crystal is a film on the named plane with a free face, and under uniaxial stress a bar along the named direction with free sides, both by linear elasticity. Slopes are for the printed orientation under each equivalent plane or direction. The series takes at each sign the one that lowers the energy most, as if the defect could turn. Each charge is oriented and turned by itself, so the difference of two charges' printed slopes needn't be a level's. The values hold only for the printed form and its copies under the host's symmetry. Any form on an unlike site or along an unlike bond wasn't strained, though it can lie close in energy and have slopes of the other sign.", "notes": ["By the search it can also take the charge -2, at which it wasn't strained.", "At a biaxial strain of -2% in HSE06, the charge -1 may have changed its form, as an atom moved 0.41 Å and its energy is 16 meV higher than the stresses account for."], "host_crystal": {"space_group": "R-3c", "a_b_c_Å": {"HSE06": [4.753, 4.753, 12.98], "DD-r²SCAN": [4.719, 4.719, 12.89], "r²SCAN": [4.759, 4.759, 12.996]}, "volume_per_atom_Å3": {"HSE06": 8.46, "DD-r²SCAN": 8.29, "r²SCAN": 8.5}, "bulk_modulus_GPa": {"HSE06": 258, "DD-r²SCAN": 277, "r²SCAN": 255}, "elastic_constants_in_HSE06_GPa": {"C11": 500, "C12": 166, "C13": 121, "C14": 21, "C24": -21, "C33": 503, "C44": 150, "C56": 21, "C66": 167}, "band_gap_eV": {"HSE06": 8.17, "DD-r²SCAN": 10.51, "r²SCAN": 7.15}, "gap_under_pressure_meV_per_GPa": {"HSE06": 51.3, "DD-r²SCAN": 50.2, "r²SCAN": 49.6, "G₀W₀": 56.8}, "dipole_to_add_per_unit_charge_for_the_conduction_band_in_HSE06_eV": [17.6, 17.6, 5.3, 0.0, 0.0, 0.0]}, "states": [{"charge": 1, "net_spin_μB": 0, "structure_in_HSE06": {"point_group_within_0.1_Å": "1", "in_words": "One Y has 3 O at 2.02 to 2.06 Å, 2 O at 2.27 to 2.30 Å, 1 F at 2.38 Å and 1 Al at 2.91 Å, and lies 0.37 Å from a site of Al, which in the perfect crystal has 6 neighbours at a mean 1.91 Å. One F has 2 Al at 1.93 to 1.99 Å, 1 Al at 2.19 Å and 1 Y at 2.38 Å, and lies 0.16 Å from a site of O, which in the perfect crystal has 4 neighbours at a mean 1.91 Å. The host's other largest moves are O by 0.35 Å, O by 0.34 Å and O by 0.32 Å.", "nearest_atoms_Å": ["F -0.41 -0.72 0.86", "Y 0.41 0.72 -0.86", "Al -2.11 -0.69 1.76", "Al 0.44 -2.25 -0.09", "O 1.46 2.37 -1.36", "O -1.59 0.78 -1.33", "O 1.25 -1.09 -1.36", "Al 0.42 0.79 2.21", "O 1.84 0.72 0.90", "O -0.41 1.94 0.91", "Al 2.80 2.12 0.03"]}, "Bader_charges_and_volumes_in_HSE06": "Y +2.22 e and 10.8 Å³; F -0.93 e and 10.7 Å³; the perfect host's Al +2.59 e and 3.1 Å³; the perfect host's O -1.72 e and 12.0 Å³", "elastic_dipole_eV": {"HSE06": [22.8, 24.8, 21.2, 2.1, -1.0, 0.5], "DD-r²SCAN": [24.4, 26.4, 21.3, 2.1, -1.0, 0.5], "r²SCAN": [22.9, 24.9, 20.7, 2.0, -1.0, 0.5]}, "relaxation_volume_Å3": {"HSE06": 14.2, "DD-r²SCAN": 13.9, "r²SCAN": 14.3}, "relaxation_volume_with_the_Fermi_level_at_the_conduction_band_Å3": {"HSE06": 22.4, "DD-r²SCAN": 21.9, "r²SCAN": 22.2}, "slopes_of_the_formation_energy": {"meV_per_%_of_biaxial_strain": {"(0 0 1)": {"HSE06": -374, "DD-r²SCAN": -405, "r²SCAN": -381}}, "meV_per_%_of_strain_under_uniaxial_stress": {"[1 0 0]": {"HSE06": -114, "DD-r²SCAN": -126, "r²SCAN": -118}, "[0 1 0]": {"HSE06": -132, "DD-r²SCAN": -145, "r²SCAN": -136}, "[1 1 0]": {"HSE06": -147, "DD-r²SCAN": -159, "r²SCAN": -150}}}}, {"charge": -1, "net_spin_μB": 0, "structure_in_HSE06": {"point_group_within_0.1_Å": "1", "in_words": "One Y has 5 O at 2.10 to 2.40 Å, 1 F at 2.13 Å and 4 Al at 2.80 to 3.03 Å, and lies 0.37 Å from a site of Al, which in the perfect crystal has 6 neighbours at a mean 1.91 Å. One F lies between the sites, with 1 Al at 1.72 Å and 1 Y at 2.13 Å. A site of O, which in the perfect crystal has 4 neighbours at a mean 1.91 Å, is empty, with 1 Y at 1.56 Å, 1 Al at 1.88 Å and 2 Al at 2.04 Å from its middle.", "nearest_atoms_Å": ["Y 0.32 -1.11 0.13", "F 0.19 1.01 0.27", "Al 0.49 1.65 -1.29", "Al -1.92 0.09 -1.64", "Al -2.08 0.11 0.89", "O 2.35 -1.12 -0.43", "O -0.47 -2.98 -0.45", "O -1.12 -1.21 1.84", "O 1.31 -0.02 1.94", "O 1.13 -2.60 1.82", "Al 2.88 0.12 0.95", "Al 0.43 -1.27 3.06", "Al 0.40 -4.03 0.94"]}, "Bader_charges_and_volumes_in_HSE06": "Y +2.05 e and 11.4 Å³; F -0.93 e and 8.9 Å³", "elastic_dipole_eV": {"HSE06": [41.3, 37.5, 13.2, -0.6, -2.2, 4.6], "DD-r²SCAN": [43.8, 39.0, 13.1, -0.6, -2.0, 4.6], "r²SCAN": [41.2, 37.3, 12.5, -0.6, -2.0, 4.5]}, "relaxation_volume_Å3": {"HSE06": 18.7, "DD-r²SCAN": 18.1, "r²SCAN": 18.6}, "relaxation_volume_with_the_Fermi_level_at_the_conduction_band_Å3": {"HSE06": 10.5, "DD-r²SCAN": 10.1, "r²SCAN": 10.7}, "slopes_of_the_formation_energy": {"meV_per_%_of_biaxial_strain": {"(0 0 1)": {"HSE06": -724, "DD-r²SCAN": -765, "r²SCAN": -726}}, "meV_per_%_of_strain_under_uniaxial_stress": {"[1 0 0]": {"HSE06": -279, "DD-r²SCAN": -302, "r²SCAN": -282}, "[0 1 0]": {"HSE06": -185, "DD-r²SCAN": -200, "r²SCAN": -190}, "[1 1 0]": {"HSE06": -297, "DD-r²SCAN": -308, "r²SCAN": -296}}}}], "levels": [{"transition": "(+1/-1)", "notes": ["These charges' lowest forms are different centres, on unlike sites, along unlike axes or with their parts exchanged. So this level and its shifts hold only if the defect can move from one to the other."], "above_the_valence_band_eV": {"HSE06": 7.01, "DD-r²SCAN": 8.31, "r²SCAN": 6.23}, "growth_of_its_distance_from_the_valence_band_meV_per_GPa": {"HSE06": 14, "DD-r²SCAN": 13, "r²SCAN": 14}, "growth_of_its_distance_from_the_conduction_band_meV_per_GPa": {"HSE06": 37, "DD-r²SCAN": 37, "r²SCAN": 36}}], "agreement_of_the_methods": "Each of the defect's volumes and slopes has 3 methods. Of the 14 that aren't close to zero, they agree on every sign, and their range is a median 5% of the largest size. They agree on the order of the charges' volumes.", "series_in_HSE06": {"hydrostatic_pressure": {"volume_change_%": [-1.5, 0.0, 1.5], "pressure_GPa": [3.99, 0.0, -3.74], "band_gap_eV": [8.369, 8.17, 7.973], "charge_+1": {"change_in_formation_energy_meV": [344, 0, -339], "the_same_at_the_conduction_band_meV": [543, 0, -536], "mean_distance_from_Y_to_its_3_nearest_O_Å": [2.036, 2.046, 2.056], "mean_distance_from_F_to_its_2_nearest_Al_Å": [1.947, 1.961, 1.974]}, "charge_-1": {"change_in_formation_energy_meV": [448, 0, -450], "mean_distance_from_Y_to_its_4_nearest_O_Å": [2.191, 2.198, 2.205], "mean_distance_from_F_to_its_1_nearest_Al_Å": [1.725, 1.717, 1.712]}, "(+1/-1)_between_different_centres_above_the_valence_band_eV": [7.067, 7.015, 6.959]}, "biaxial_strain_on_(0 0 1)": {"strain_%": [-2.0, -1.0, 0.0, 1.0, 2.0], "stress_GPa": [-13.01, -6.29, 0.0, 5.88, 11.37], "volume_change_per_unit_strain": 1.52, "band_gap_eV": [8.594, 8.408, 8.17, 7.843, 7.519], "rise_of_the_valence_top_beyond_its_mean_slope_meV": [222, 88, 0, -2, -6], "charge_+1": {"change_in_formation_energy_meV": [984, 465, 0, -372, -740], "the_same_at_the_conduction_band_meV": [1408, 703, 0, -699, -1391], "mean_distance_from_Y_to_its_3_nearest_O_Å": [2.024, 2.035, 2.046, 2.058, 2.07], "mean_distance_from_F_to_its_2_nearest_Al_Å": [1.935, 1.947, 1.961, 1.974, 1.989]}, "charge_-1": {"change_in_formation_energy_meV": [1114, 620, 0, -726, -1454], "mean_distance_from_Y_to_its_4_nearest_O_Å": [2.178, 2.185, 2.198, 2.21, 2.223], "mean_distance_from_F_to_its_1_nearest_Al_Å": [1.924, 1.752, 1.717, 1.703, 1.696]}, "(+1/-1)_between_different_centres_above_the_valence_band_eV": [7.079, 7.092, 7.015, 6.838, 6.657]}, "uniaxial_stress_along_[1 0 0]_unless_another_is_named": {"strain_%": [-1.0, 0.0, 1.0], "stress_GPa": [-4.3, 0.0, 4.23], "volume_change_per_unit_strain": 0.53, "band_gap_eV": [8.242, 8.17, 8.053], "rise_of_the_valence_top_beyond_its_mean_slope_meV": [40, 0, 0], "charge_+1": {"direction": ["[1 0 0]", null, "[1 1 0]"], "change_in_formation_energy_meV": [152, 0, -150], "the_same_at_the_conduction_band_meV": [224, 0, -267], "mean_distance_from_Y_to_its_3_nearest_O_Å": [2.042, 2.046, 2.051], "mean_distance_from_F_to_its_2_nearest_Al_Å": [1.949, 1.961, 1.952]}, "charge_-1": {"direction": ["[0 1 0]", null, "[1 1 0]"], "change_in_formation_energy_meV": [142, 0, -308], "mean_distance_from_Y_to_its_4_nearest_O_Å": [2.197, 2.198, 2.205], "mean_distance_from_F_to_its_1_nearest_Al_Å": [1.709, 1.717, 1.7]}, "(+1/-1)_between_different_centres_above_the_valence_band_eV": [7.01, 7.015, 6.936]}}, "run_times": ["HSE06 relaxation and search for lower states of the perfect supercell, in the DFT code (190 atoms): 35 s on one H200.", "HSE06 relaxation and search for lower states, in the DFT code, 2 runs (190 atoms): 27 to 34 s each on one H100.", "HSE06 relaxations and searches for lower states under strain of the perfect supercell, in the DFT code (190 atoms): 43 s on one H100.", "HSE06 relaxations and searches for lower states under strain of the perfect supercell, in the DFT code, 4 runs (190 atoms): 38 to 74 s each on one H200.", "HSE06 relaxations and searches for lower states under strain, in the DFT code, 2 runs (190 atoms): 162 to 189 s each on one H100.", "DD-r²SCAN relaxation and search for lower states of the perfect supercell, in the DFT code (190 atoms): 36 s on one H200.", "DD-r²SCAN relaxation and search for lower states, in the DFT code, 2 runs (190 atoms): 38 to 44 s each on one H100.", "r²SCAN relaxation and search for lower states of the perfect supercell, in the DFT code (190 atoms): 118 s on 8 vCPUs (AMD EPYC).", "r²SCAN relaxation and search for lower states, in the DFT code, 2 runs (190 atoms): 186 to 299 s each on 8 vCPUs (AMD EPYC 9755)."]}